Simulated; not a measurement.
{"what": "One Ar atom of 25 eV hits aminated monoclinic HfO₂(001), with 3.8 bridging NH₂ and 3.8 bridging OH per nm², along the normal, as an ion from a plasma would", "aimed_at": "a point 0.1 Å from the highest Hf atom", "series": "Other records change one of the energy, the projectile, the angle, the aim and the surface.", "method": "Born–Oppenheimer dynamics on r²SCAN forces from plane-wave PAW DFT in VASP, at a cutoff of 400 eV, with the PAW files H_GW, N_GW_new, O_GW_new, Hf_sv_GW and Ar_GW, the Γ point, Gaussian smearing of 0.08 eV and no dipole correction. Our script moved the atoms by velocity Verlet, with a varying time step. The slab was relaxed in r²SCAN, to forces of 0.03 eV/Å, and starts at rest, with no thermal or zero-point motion. The Ar arrives as a neutral atom with 25 eV far from the surface, and stands for an ion that has been neutralised on its way in. The atoms at the slab's back are on weak springs, with friction and a mass of at least 16 daltons, so that they take up the shock as a deep solid would. Atoms over 5.8 Å to the side of the first contact have a weaker friction, which takes up what would have spread sideways, unless the projectile has touched them or they're off their sites. Spin-polarised states are tried as atoms come loose. They're also tried every 70 steps while a bond is broken. If a trial's state is lower, and the atom or group that gains the moment is loose, that gets the difference back as motion, having been pulled back by too high a state. Otherwise the difference is lost. Whatever comes clear of the slab is taken out of the cell, and its energy is corrected for the rest of its way by calculating it and the slab apart. The run ends 60 fs after the last atom had 1 eV or was on its way out, or at a limit of time or steps. It goes on for up to 510 fs after the hardest collision while a halogen, or a projectile heavier than He, is driven in and most of the energy is potential, since it may then rebound. If a bond has changed, an atom other than H is over 2 Å from its place, or the slab has gained or lost an atom, it's then relaxed with its back held, which is a sudden quench.", "surface": "The slab was cut from the bulk crystal, with 4 trilayers, of which the lowest is held. NH₃ was split on it, at places that were sought with the learned potential PET-MAD and ranked in r²SCAN+rVV10. Its back has the same ending, which is held too. For this impact it was repeated sideways, to 2 times the area. The cell is Hf₆₄N₁₆O₁₂₈H₄₈, over 211 Å², and 12.4 Å thick. Here only 72 atoms count as its back, and the rest are free.", "known_errors": "This is one trajectory, and no yield or mean. The first collision changes smoothly with the aim and the energy, but what leaves and what damage stays can change wholly with a shift of a few tenths of an Å, as a real surface's vibrations would bring. The surface is undamaged, where one under a plasma is soon disordered. The electrons stay in their ground state, so an ion's neutralisation energy and any heating of the electrons are left out. Along the part of its path that lies no more than 1 Å outside the slab, Lindhard and Scharff's formula puts the projectile's loss to them at 1.9 eV (8% of its energy), which is only a rough guide for so slow an atom, and ignores the slab's gap, which should lessen it. The usual cells' sizes and frictions were tested with the learned potential NEP89 and a ZBL repulsion, on 780 impacts of Ar at 25 to 75 eV on 13 surfaces, against cells of about 800 to 1,500 atoms, which for the amorphous ones were wider but no deeper. The projectile's fate was the same in 97%, and the energy that it kept differed by a mean 0.4% of the impact's. Where either cell lost an atom off its top, both lost as many in about 70%. The counts of broken bonds differed by 28% of their mean. This sort of impact hasn't been checked against measurements.", "depths": "Depths count down from the host's top, which is the highest atom of its own elements in the slab at rest, outside any loose molecule, and are negative above that. Bonds are judged by distance.", "first_atoms_near_the_line_of_flight_in_r²SCAN": [{"atom": "H", "depth_Å": -1.24, "off_the_line_by_Å": 1.9, "bonded_to": "1 N", "its_shortest_bond_Å": 1.02, "Bader_charge_e": 0.48}, {"atom": "N", "depth_Å": -0.42, "off_the_line_by_Å": 1.82, "bonded_to": "2 Hf and 2 H", "its_shortest_bond_Å": 1.02, "Bader_charge_e": -1.54}, {"atom": "O", "depth_Å": 0.0, "off_the_line_by_Å": 1.82, "bonded_to": "2 Hf", "its_shortest_bond_Å": 1.7, "Bader_charge_e": -1.25}, {"atom": "Hf", "depth_Å": 0.91, "off_the_line_by_Å": 0.1, "bonded_to": "1 N and 5 O", "its_shortest_bond_Å": 1.98, "Bader_charge_e": 2.57}], "outcome_in_r²SCAN": "The Ar is reflected, and keeps 12.45 eV (49.8% of its energy). Nothing else leaves within 145 fs. No bond is left broken or new.", "the_trajectory_in_r²SCAN": {"fs": 145, "steps": 112, "the_projectile's_greatest_depth_Å": -0.6, "its_closest_approaches_Å": {"H": 2.12, "Hf": 1.62, "N": 2.16, "O": 2.11}, "what_came_clear": [{"what": "Ar", "through": "the top", "clear_after_fs": 86, "kinetic_energy_far_away_eV": 12.45, "degrees_from_the_normal": 39, "turned_by_degrees": 141, "cost_of_the_rest_of_its_way_when_taken_out_eV": 0.02}], "greatest_kinetic_energy_of_one_of_the_slab's_atoms_eV": {"O": {"in_the_trajectory": 0.83, "from_a_head-on_collision_of_two_free_atoms": 20.42}, "Hf": {"in_the_trajectory": 8.19, "from_a_head-on_collision_of_two_free_atoms": 14.94}, "H": {"in_the_trajectory": 0.36, "from_a_head-on_collision_of_two_free_atoms": 2.4}, "N": {"in_the_trajectory": 0.86, "from_a_head-on_collision_of_two_free_atoms": 19.22}}, "where_the_energy_is_at_the_end_eV": {"the_motion_of_all_that_left": 12.45, "the_motion_of_all_that_stayed": 4.96, "potential_energy": 7.45, "taken_up_by_friction": 0.23, "lost_by_the_total's_error": -0.1}, "some_steps": {"columns": ["fs", "the projectile's depth, Å", "its kinetic energy, eV", "its nearest atom, Å", "the slab's kinetic energy, eV", "the potential energy, eV"], "rows": [[1.2, -3.56, 25.02, "H 3.00", 0.0, -0.02], [7.1, -2.91, 24.96, "H 2.54", 0.0, 0.04], [13.0, -2.27, 24.47, "H 2.20", 0.02, 0.52], [19.0, -1.63, 22.71, "H 2.13", 0.2, 2.11], [25.1, -1.02, 16.92, "Hf 1.94", 0.92, 7.15], [32.0, -0.61, 2.4, "Hf 1.62", 3.78, 18.98], [37.6, -0.72, 7.96, "Hf 1.91", 8.5, 8.53], [46.6, -1.2, 12.0, "H 2.47", 9.11, 3.98], [55.6, -1.73, 12.39, "H 2.59", 7.34, 5.37], [64.6, -2.27, 12.46, "H 2.79", 5.93, 6.7], [73.6, -2.81, 12.48, "H 3.21", 4.85, 7.76], [82.0, -3.32, 12.47, "H 3.45", 4.55, 8.05], [122.2, null, null, null, 5.01, 7.53]]}}, "the_hardest_collision": {"about": "The step with the greatest force on the projectile, before anything had left. Its potential energy counts from the slab at rest and the projectile far away, and is a single point in each method on r²SCAN's structures.", "fs": 32.0, "depth_Å": -0.61, "nearest_atom": "Hf", "distance_Å": 1.62, "r²SCAN_force_eV_per_Å": 62.7, "the_projectile's_kinetic_energy_eV": 2.4, "potential_energy_eV": {"r²SCAN": 18.98, "r²SCAN+rVV10": 18.77, "PBEsol": 18.19, "RPBE": 19.91}, "the_methods'_spread": "1.72 eV, which is 7% of the impact's energy"}, "starting_structure": {"about": "36 atoms at and beneath the first contact, relaxed in r²SCAN. All places are in Cartesian Å, with x and y from the aim, and z from the host's top. The line of flight crosses x = y = 0 at z = -0.91.", "cell": [[10.179, 10.368, 0.0], [-10.179, 10.368, 0.0], [0.0, 0.0, 26.4]], "r²SCAN_gap_on_these_k-points_eV": 4.16, "atoms": ["H -1.38 -1.31 1.24", "H 3.71 -1.31 1.24", "H -1.38 3.88 1.24", "H -0.19 -2.30 0.74", "H -0.19 2.88 0.74", "N -0.86 -1.61 0.42", "N -0.86 3.58 0.42", "N 4.23 -1.61 0.42", "O -1.54 0.97 0.00", "O 3.55 0.97 0.00", "O -1.54 -4.21 0.00", "H 2.39 -0.26 -0.14", "H -2.70 -0.26 -0.14", "O 1.76 -0.99 -0.44", "O -3.33 -0.99 -0.44", "O 1.76 4.20 -0.44", "Hf -0.09 -0.03 -0.91", "Hf -2.16 2.51 -1.15", "Hf -2.16 -2.67 -1.15", "Hf 2.92 2.51 -1.15", "Hf 2.93 -2.67 -1.15", "O 1.12 1.57 -1.39", "O 1.12 -3.61 -1.39", "O -3.97 1.57 -1.39", "O -0.66 -1.49 -2.25", "O -0.66 3.70 -2.25", "O -1.13 1.04 -2.54", "O 3.96 1.04 -2.54", "O -1.13 -4.15 -2.54", "O 2.14 3.22 -3.12", "O 2.14 -1.96 -3.12", "O -2.95 -1.96 -3.12", "Hf 0.45 2.16 -3.43", "Hf 0.45 -3.03 -3.43", "Hf -1.78 -0.48 -3.89", "O 1.59 0.63 -4.15"]}, "run_times": ["r²SCAN relaxation in VASP, 2 runs (256 atoms): 2,099 to 3,732 s each on 32 vCPUs (AMD EPYC).", "single points of a free atom or molecule in VASP, in several spin states (r²SCAN) (1 atoms): 32 s on 16 vCPUs (AMD EPYC).", "a leg of a r²SCAN trajectory in VASP, 2 runs (257 atoms): 7,212 to 7,747 s each on 32 vCPUs (AMD EPYC, Intel Xeon).", "single points in VASP (r²SCAN, r²SCAN+rVV10, PBEsol, RPBE), 2 runs (256 to 257 atoms): 836 to 2,246 s each on 32 vCPUs (AMD EPYC).", "single points of a free atom or molecule in VASP, in several spin states (r²SCAN, r²SCAN+rVV10, PBEsol, RPBE) (1 atoms): 54 s on 16 vCPUs (AMD EPYC).", "r²SCAN relaxation in VASP, after an impact (256 atoms): 4,833 s on 32 vCPUs (AMD EPYC).", "r²SCAN single point in VASP, with Bader's charges by critic2 (256 atoms): 611 s on 32 vCPUs (Intel Xeon)."]}